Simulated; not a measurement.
{"formula": "ZnTaNbO6", "space_group": "P2_12_12", "property": "phonon spectrum", "method": {"name": "harmonic phonons by finite displacements in r²SCAN", "program": "The DFT code for the forces and phonopy 4.13 for the dynamical matrices, with our own scripts for the force constants, their interpolation and the sums", "known_error": "In our tests of r²SCAN on insulators without moments, the highest optical frequency at Γ, without any longitudinal shift, was typically 1.3% from the measured one (91 crystals) and the entropy at 298 K 1.2% (62), with nine in ten within about 6 and 4%, but one soft polar mode was 30% too low. Those tests had phonopy's usual interpolation, and not this one, which hasn't been tested against measurement. It's least sure for the softest sound waves, which it can make too stiff or too soft, and so for the displacements, above all in layers, chains or molecules."}, "notes": ["The force constants are from frozen waves at 8 distinct wavevectors, on a superlattice that is at least 10 Å across.", "The LO–TO splitting is from Born charges and ε∞ found by perturbation theory with r²SCAN.", "The optical frequencies at Γ are without the shift of the longitudinal modes.", "The sums over the modes are given whether or not the crystal survives to each temperature, and leave out anharmonicity and thermal expansion.", "An instability between the calculated wavevectors could be missed, as could a weak one to a uniform strain.", "The Debye temperature is that of a Debye spectrum with the same mean frequency, and can lie far from the usual one, which rests on the sound waves.", "Wavevectors q are in the reciprocal axes of the conventional cell.", "The values leave out spin–orbit coupling.", "The remaining notes are on the crystal's structure and ground state.", "In a wide-gap oxide of Ti, V, Nb, Ta, Mo or W, the gap in r²SCAN is typically 0 to 15% below the measured edge of absorption, by our tests."], "structure": {"cell": {"a": 5.029, "b": 14.191, "c": 5.734}, "sites": [["Zn", "2a", 0, 0, 0.0753], ["Zn", "2b", 0, 0.5, 0.5899], ["Ta", "4c", 0.0059, 0.3392, 0.0727], ["Nb", "4c", 0.0057, 0.1589, 0.566], ["O", "4c", 0.1628, 0.0792, 0.3651], ["O", "4c", 0.1637, 0.4202, 0.8691], ["O", "4c", 0.1652, 0.7437, 0.3739], ["O", "4c", 0.1701, 0.7548, 0.8752], ["O", "4c", 0.1791, 0.096, 0.8525], ["O", "4c", 0.1792, 0.4039, 0.3563]], "relaxed_in": "r²SCAN", "starting_structure": "a guess, made by putting other elements into another crystal's structure, and relaxing or resizing it with learned potentials"}, "values": {"has_imaginary_modes": false, "highest_frequency_cm-1": 891, "optical_frequencies_at_gamma_cm-1": [60, 64, 77, 96, 100, 115, 120, 121, 126, 130, 131, 142, 150, 152, 158, 160, 163, 163, 166, 171, 173, 177, 179, 182, 190, 199, 207, 212, 213, 213, 220, 220, 222, 223, 234, 237, 239, 256, 260, 264, 266, 269, 273, 276, 277, 279, 284, 295, 296, 304, 309, 314, 316, 326, 330, 334, 337, 339, 339, 372, 390, 396, 400, 400, 409, 410, 412, 426, 443, 448, 450, 457, 463, 465, 468, 491, 494, 495, 499, 504, 524, 525, 551, 564, 580, 586, 605, 619, 622, 630, 645, 657, 680, 680, 689, 712, 801, 804, 829, 833, 834, 843, 855, 888, 890], "highest_longitudinal_frequency_at_gamma_cm-1": 891, "frequencies_at_zone_boundary_cm-1": {"q = (0, 1/2, 0)": [35, 35, 39, 39, 67, 67, 97, 97, 112, 112, 124, 124, 131, 131, 140, 140, 158, 158, 165, 165, 169, 169, 173, 173, 179, 179, 194, 194, 207, 207, 210, 210, 218, 218, 225, 225, 232, 232, 247, 247, 253, 253, 264, 264, 275, 275, 282, 282, 283, 283, 290, 290, 308, 308, 321, 321, 329, 329, 333, 333, 339, 339, 385, 385, 399, 399, 405, 405, 411, 411, 434, 434, 449, 449, 458, 458, 468, 468, 495, 495, 502, 502, 521, 521, 530, 530, 582, 582, 603, 603, 619, 619, 639, 639, 664, 664, 704, 704, 803, 803, 821, 821, 840, 840, 856, 856, 889, 889], "q = (0, 0, 1/2)": [70, 75, 77, 85, 85, 87, 102, 107, 110, 120, 121, 125, 125, 139, 140, 140, 143, 144, 160, 167, 173, 176, 184, 184, 186, 192, 194, 197, 204, 204, 210, 214, 216, 223, 225, 237, 239, 239, 248, 248, 248, 248, 259, 260, 263, 266, 275, 276, 296, 298, 301, 306, 311, 312, 313, 316, 342, 349, 349, 349, 358, 360, 384, 386, 402, 403, 405, 409, 412, 416, 424, 428, 439, 444, 444, 447, 452, 459, 498, 506, 514, 528, 534, 537, 540, 540, 542, 572, 607, 618, 633, 635, 640, 642, 648, 650, 702, 706, 748, 754, 797, 808, 843, 851, 866, 869, 884, 885], "q = (0, 1/2, 1/2)": [74, 74, 80, 80, 86, 86, 102, 102, 114, 114, 124, 124, 134, 134, 141, 141, 143, 143, 159, 159, 178, 178, 184, 184, 187, 187, 197, 197, 206, 206, 214, 214, 218, 218, 229, 229, 238, 238, 245, 245, 252, 252, 258, 258, 270, 270, 275, 275, 294, 294, 300, 300, 309, 309, 329, 329, 334, 334, 353, 353, 359, 359, 388, 388, 401, 401, 404, 404, 413, 413, 426, 426, 443, 443, 446, 446, 459, 459, 498, 498, 515, 515, 535, 535, 544, 544, 560, 560, 615, 615, 626, 626, 647, 647, 654, 654, 696, 696, 754, 754, 803, 803, 847, 847, 867, 867, 885, 885], "q = (1/2, 0, 0)": [85, 85, 87, 87, 89, 89, 97, 97, 110, 110, 119, 119, 122, 122, 132, 132, 136, 136, 166, 166, 172, 172, 186, 186, 199, 199, 205, 205, 208, 208, 217, 217, 219, 219, 232, 232, 238, 238, 249, 249, 252, 252, 264, 264, 268, 268, 279, 279, 289, 289, 302, 302, 314, 314, 322, 322, 337, 337, 344, 344, 353, 353, 366, 366, 370, 370, 381, 381, 420, 420, 432, 432, 438, 438, 447, 447, 474, 474, 489, 489, 501, 501, 507, 507, 545, 545, 562, 562, 599, 599, 615, 615, 666, 666, 688, 688, 731, 731, 755, 755, 821, 821, 839, 839, 861, 861, 872, 872], "q = (1/2, 1/2, 0)": [86, 86, 87, 87, 92, 92, 92, 92, 112, 112, 116, 116, 124, 124, 126, 126, 150, 150, 156, 156, 175, 175, 186, 186, 197, 197, 204, 204, 212, 212, 215, 215, 224, 224, 225, 225, 242, 242, 243, 243, 258, 258, 262, 262, 273, 273, 277, 277, 291, 291, 297, 297, 316, 316, 320, 320, 340, 340, 342, 342, 355, 355, 361, 361, 376, 376, 379, 379, 423, 423, 426, 426, 442, 442, 444, 444, 480, 480, 483, 483, 505, 505, 505, 505, 550, 550, 554, 554, 605, 605, 612, 612, 673, 673, 676, 676, 743, 743, 748, 748, 823, 823, 834, 834, 866, 866, 870, 870], "q = (1/2, 0, 1/2)": [100, 100, 102, 102, 105, 105, 113, 113, 118, 118, 123, 123, 124, 124, 132, 132, 136, 136, 145, 145, 151, 151, 173, 173, 201, 201, 205, 205, 218, 218, 221, 221, 228, 228, 237, 237, 246, 246, 256, 256, 259, 259, 263, 263, 283, 283, 287, 287, 296, 296, 299, 299, 325, 325, 330, 330, 347, 347, 350, 350, 362, 362, 364, 364, 380, 380, 382, 382, 427, 427, 432, 432, 438, 438, 443, 443, 469, 469, 476, 476, 482, 482, 486, 486, 556, 556, 572, 572, 584, 584, 601, 601, 690, 690, 694, 694, 730, 730, 734, 734, 822, 822, 823, 823, 868, 868, 868, 868], "q = (1/2, 1/2, 1/2)": [101, 101, 101, 101, 105, 105, 112, 112, 119, 119, 119, 119, 128, 128, 128, 128, 140, 140, 144, 144, 154, 154, 168, 168, 205, 205, 206, 206, 216, 216, 217, 217, 232, 232, 235, 235, 250, 250, 253, 253, 263, 263, 264, 264, 279, 279, 280, 280, 299, 299, 303, 303, 327, 327, 327, 327, 348, 348, 348, 348, 364, 364, 364, 364, 380, 380, 383, 383, 426, 426, 432, 432, 438, 438, 442, 442, 473, 473, 475, 475, 481, 481, 486, 486, 557, 557, 570, 570, 587, 587, 600, 600, 690, 690, 693, 693, 732, 732, 733, 733, 822, 822, 823, 823, 868, 868, 868, 868]}, "dispersion_cm-1": {"(ζ, 0, 0)": {"ζ = 0": [0, 0, 0, 60, 64, 77, 96, 100, 115, 120, 121, 126, 130, 132, 143, 150, 152, "…", 834, 843, 882, 888, 890], "ζ = 1/4*": [54, 56, 74, 75, 83, 90, 98, 112, 114, 119, 126, 128, 129, 134, 136, "…", 841, 852, 860, 880, 888], "ζ = 1/2": [85, 85, 87, 87, 89, 89, 97, 97, 110, 110, 119, 119, 122, 122, 132, 132, 136, 136, 166, 166, 172, 172, 186, 186, 199, 199, 205, 205, 208, 208, "…", 755, 755, 821, 821, 839, 839, 861, 861, 872, 872]}, "(0, ζ, 0)": {"ζ = 0": [0, 0, 0, 60, 64, 77, 96, 100, 115, 120, 121, 126, 130, 131, 142, 150, 152, "…", 843, 855, 858, 888, 890], "ζ = 1/4*": [18, 20, 34, 51, 56, 86, 91, 103, 109, 118, 122, 126, 127, 134, 138, "…", 842, 855, 858, 888, 889], "ζ = 1/2": [35, 35, 39, 39, 67, 67, 97, 97, 112, 112, 124, 124, 131, 131, 140, 140, 158, 158, 165, 165, 169, 169, 173, 173, 179, 179, 194, 194, 207, 207, "…", 803, 803, 821, 821, 840, 840, 856, 856, 889, 889]}, "(0, 0, ζ)": {"ζ = 0": [0, 0, 0, 60, 64, 77, 96, 100, 115, 120, 121, 126, 130, 131, 142, 150, 152, "…", 843, 855, 858, 888, 891], "ζ = 1/4*": [43, 48, 69, 72, 73, 82, 100, 103, 109, 116, 124, 126, 129, 138, 140, "…", 855, 855, 864, 885, 888], "ζ = 1/2": [70, 75, 77, 85, 85, 87, 102, 107, 110, 120, 121, 125, 125, 139, 140, "…", 851, 866, 869, 884, 885]}}, "density_of_states": {"bin_width_cm-1": 50, "percent_of_modes": [0, 5, 11, 8, 11, 10, 9, 7, 7, 6, 3, 4, 3, 3, 2, 1, 4, 4]}, "mean_frequency_cm-1": 370, "mean_frequency_by_element_cm-1": {"Zn": 165, "Ta": 178, "Nb": 256, "O": 456}, "debye_temperature_of_the_mean_frequency_K": 710, "widest_gap_cm-1": 0, "zero_point_energy_meV_per_atom": 68.9, "vibrational_free_energy_meV_per_atom": {"50 K": 69, "100 K": 67, "200 K": 59, "298 K": 43, "600 K": -42, "1000 K": -209}, "vibrational_entropy_J_per_K_mol_atoms": {"50 K": 1.1, "100 K": 4.4, "200 K": 12.2, "298 K": 19.0, "600 K": 33.8, "1000 K": 45.9}, "isochoric_heat_capacity_J_per_K_mol_atoms": {"50 K": 2.6, "100 K": 7.7, "200 K": 14.9, "298 K": 18.8, "600 K": 23.0, "1000 K": 24.2}, "isochoric_specific_heat_at_298_K_J_per_g_K": 0.389, "mean_on_site_force_constant_N_per_m": {"Zn": 123, "Ta": 550, "Nb": 526, "O": 234}, "rms_displacement_along_one_axis_at_298_K_Å": {"Zn": 0.079, "Ta": 0.058, "Nb": 0.06, "O": 0.076}, "rms_displacement_along_one_axis_at_0_K_Å": {"Zn": 0.042, "Ta": 0.027, "Nb": 0.032, "O": 0.054}, "rms_displacement_by_axis_at_298_K_Å": {"Zn": {"a": 0.074, "b": 0.08, "c": 0.084}, "Ta": {"a": 0.056, "b": 0.059, "c": 0.059}, "Nb": {"a": 0.058, "b": 0.06, "c": 0.061}, "O": {"a": 0.074, "b": 0.077, "c": 0.077}}}, "ground_state": {"method": "r²SCAN", "program": "dft", "energy_above_hull_meV_per_atom": 0, "magnetic_order": "none"}, "notes_on_the_results": {"notes": ["For the interpolation, each force constant, apart from the dipoles' part, which is summed by Ewald's method, is shared among its pair's periodic images, with weights that fall as the seventh power of their distance, and the shares are then adjusted to meet Born and Huang's conditions of rotational invariance and zero stress. That leaves the modes at the superlattice's own wavevectors as they were calculated.", "The zone's boundary is listed only where a wave doubles the cell. The softest mode there has 44% of its kinetic energy on Ta, 21% on Nb, 21% on O and 14% on Zn, and moves the atoms mostly along c.", "The spectrum has no gap wider than 6 cm⁻¹.", "The dispersion's lines are in the reciprocal axes of the conventional cell, and run from Γ up to the wave that doubles the primitive cell. A point with * is interpolated, which is least sure for the lowest branches, and can make a real mode imaginary, or an imaginary one real. At ζ = 0 the longitudinal modes have their shift for that direction. Only the lowest and the highest modes are listed, and … stands for the rest."]}, "run_times": {"this_property": ["r²SCAN single point (36 atoms, 32 k-points): 24 s on 4 vCPUs (AMD EPYC).", "r²SCAN single point, 246 runs: from 6 s (36 atoms, 32 k-points) to 90 s (72 atoms, 16 k-points) on 16 vCPUs, summing to 74 min.", "r²SCAN DFPT permittivity and Born charges with their ground state (36 atoms, 24 k-points, further k-points of its own for the field's response): 18 s on 16 vCPUs (AMD EPYC).", "phonopy, phonon spectrum and thermal properties from given force constants (36 atoms): 17 s on 4 vCPUs (Intel Xeon).", "phonopy, phonon spectrum and thermal properties from given force constants (36 atoms): 81 s on 1 vCPU (Intel Xeon).", "phonopy, phonon density of states from given force constants (36 atoms): 16 s on 1 vCPU (Intel Xeon).", "phonopy, phonon dispersion from given force constants (36 atoms): 2 s on 1 vCPU (Intel Xeon).", "Together these used 20 vCPU-hours."]}}